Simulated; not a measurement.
{"formula": "Ba2MoN3", "space_group": "P-1", "property": "band gap", "method": {"name": "HSE06, without phonons or spin–orbit coupling, but for the values that name the coupling", "program": "dft", "known_error": "In our tests on 150 semiconductors to which it gave 1 to 4 eV, HSE06 missed the measured gap by 0.3 eV on average, and was up to about 1 eV too narrow in ionic ones."}, "notes": ["HSE06's band edges were sought on its k-mesh, at points where the ground state's bands lie at or near their edges, and where its own levels pointed to a narrower gap. So a place that symmetry doesn't fix is usually taken from those bands, and is only rough.", "Coordinates of k are in the reciprocal axes of the conventional cell."], "structure": {"cell": {"a": 6.201, "b": 6.446, "c": 7.196, "alpha": 72.34, "beta": 67.64, "gamma": 63.36}, "sites": [["Ba", "2i", 0.0799, 0.1911, 0.1804], ["Ba", "2i", 0.3411, 0.5666, 0.2958], ["Mo", "2i", 0.3571, 0.059, 0.6864], ["N", "2i", 0.1148, 0.3506, 0.7446], ["N", "2i", 0.3165, 0.9107, 0.4967], ["N", "2i", 0.4142, 0.8374, 0.9082]], "relaxed_in": "r²SCAN", "starting_structure": "a guess, made by putting other elements into a known structure and scaling its cell"}, "values": {"band_gap_eV": 1.34, "gap_type": "indirect, but nearly direct", "valence_top_at": "near k = (0.06, 0.27, −0.12)", "conduction_bottom_at": "near k = (0.02, −0.32, 0.19)", "least_direct_gap_eV": 1.37, "least_direct_gap_at": "near k = (0.01, −0.31, 0.18)", "band_gap_with_spin_orbit_eV": 1.35}, "ground_state": {"method": "r²SCAN", "program": "dft", "energy_above_hull_meV_per_atom": 0, "band_gap_eV": 0.75, "magnetic_order": "none"}, "notes_on_the_results": {"notes": ["At their nearest, the two edges' k-points lie 0.14 Å⁻¹ apart.", "The gap with spin–orbit coupling is HSE06's, plus the 0.01 eV that the coupling adds to the gap in r²SCAN on this structure."]}, "run_times": {"this_property": ["HSE06 single point with band energies (12 atoms, 80 k-points, bands at 7 k-points): 27 s on 16 vCPUs (AMD EPYC).", "r²SCAN+SOC single point with band energies (12 atoms, 80 k-points, with a search for the band edges over many further k-points): 20 s on 16 vCPUs (AMD EPYC).", "Together these used 13 vCPU-minutes.", "Of these, the runs added for a study of the band edges with spin–orbit coupling (methods run: r²SCAN+SOC) used 5.3 vCPU-minutes.", "A calculation may also rest on runs that weren't added for it."]}}